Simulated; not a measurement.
{"property": "cleavage with guests", "host": "Mo", "host_structure": "bcc", "plane": "(1 0 0)", "guest": "Al on Mo sites", "coverage": "2.52 per nm², which is 1 in 4 of the plane's own cells", "series": ["The cleavage of bcc Mo on (1 0 0), with guests on Mo sites, 1 in 4 cells", "The cleavage of bcc Mo on (1 0 0), with Al on Mo sites"], "definition": "The guests lie in an ordered sheet at the cut. The work of separation is the energy to part the crystal at a cut, per unit area, and so is the sum of the two new faces' energies. The rigid one moves the two sides apart with no atom relaxed, and the traction is its slope with the opening. The relaxed work's change for each guest is the guest's energy on the new face less that in the crystal, which is the segregation energy in Rice and Wang's theory of embrittlement. A negative one weakens the crystal. The number of guests is fixed, as in a fast fracture, and every cell is neutral. The relaxed work takes them from their lowest form in the crystal to their lowest on a face, and the rigid one parts the crystal as it has relaxed around them. The rigid values are those of one cut. The cut one layer further along, or one that leaves the guests on the other half, can be weaker. Other defects of the same atoms in the crystal, such as an interstitial guest beside a vacancy, weren't searched, and may be lower. The z axis is the plane's normal, so a slab's upper face is (1 0 0).", "method": "r²SCAN in VASP 6.6.1 (a patched build), on 40 sites that are 15.8 Å thick, in a cell of 6.30 × 6.30 Å, with about 12.5 Å of vacuum once they're apart. The learned potential PET-MAD ranked the plane's cuts, of which r²SCAN's lowest was taken, and searched the clean faces for a reconstruction in this cell. It then relaxed the guest from the faces' outermost Mo sites, and from each sort of Mo site in the crystal, in 22 relaxations. r²SCAN relaxed the lowest forms, and every value and structure here is DFT's. In the crystal the plane's lattice and the cell's lean were held, and its height relaxed on the coarser mesh, so the traction at no opening isn't quite zero. The guest was given no moment of its own in its relaxations. In the guest's relaxations, the host's own atoms were given moments only on a face whose clean form has some. Proposed forms in which a layer peels off, or a whole dense plane of a clean face slides onto other sites, were left out, since in a metastable crystal they begin another phase. The slab's middle, with 8 of its atoms, was held as in the crystal. The rest was relaxed on 18 k-points, and the energy is on 49 k-points, with Methfessel–Paxton smearing of 0.16 eV and, where its faces differ, a dipole correction. A relaxation had that only if the slab has a gap and its two vacuum levels differ by over 1 eV. The closed cell has the same points in the plane, and its cut was opened by lengthening its third vector, with fewer points along that as it opens, which can move the curve's tail by up to 3% of the work. All values are from plane waves to 600 eV and the PAW datasets Mo_sv_GW and Al. Stresses were corrected for the basis's Pulay stress. Moments, parallel on each face, were tried on any d elements among the atoms that lose bonds. A magnetic state is given if it's over 4 meV lower, so where moments are just setting in, a traction can be too high by a few per cent of the peak. PBEsol, RPBE and r²SCAN+rVV10 repeated the key energies, and the traction at r²SCAN's peak, as single points on its structures, strained to their own lattices, but for r²SCAN+rVV10, which is on r²SCAN's. The other functionals had the starting moments of r²SCAN's magnetic states, and tried no others. Bader's charges are from critic2. Neighbours are listed out to 3.33 Å, or to 1.22 times the nearest one's distance if that is more, and gaps are those on the k-mesh. There is no spin–orbit coupling, zero-point motion or temperature.", "known_errors": "On the cases calculated so far, the main method missed its check against published measurements, most of them taken from abstracts or at second hand: against solutes' measured enthalpies of segregation to elements' surfaces, the sign was right in 63 of 69. The size was off by 85% (0.33 eV) at the median of 30, and typically 1.7 times the measured one, and the order was right in 87% of the pairs whose measurements differ by over 30%. In a few tests, a finer k-mesh, a thicker slab or single points in a second code, our DFT code, moved a guest's change in the relaxed work by about 0.01 eV, or under 1% of its cell's work. A harder search of 9 random cases moved none by over 0.01 eV. Those forms are included, but a face, or a guest on a site, may have a lower one too. The changes in the rigid work and the traction depend far more on the guest's form, and on how it lies to the cut: with N in AlN, two equally low forms give the first as 0.0 and −1.0 eV. ", "doubts": ["Some of these results are doubtful; see the notes after them."], "change_in_the_relaxed_work_eV_per_guest": {"r2SCAN": -1.23, "PBEsol": -1.34, "RPBE": -1.16, "r2SCAN+rVV10": -1.32}, "agreement_on_that_change": "The methods agree on the sign. They span 0.18 eV, or 14% of their mean size.", "change_in_the_relaxed_work_percent": {"r2SCAN": -7.3, "PBEsol": -7.7, "RPBE": -7.8, "r2SCAN+rVV10": -7.1}, "change_in_the_rigid_work_eV_per_guest": {"r2SCAN": -1.52, "PBEsol": -1.5, "RPBE": -1.38, "r2SCAN+rVV10": -1.61}, "change_in_the_peak_traction_percent": {"r2SCAN": -5.0, "PBEsol": -4.4, "RPBE": -4.8, "r2SCAN+rVV10": -5.2}, "agreement_on_the_traction's_change": "The methods agree on the sign. They span 0.8 percentage points, or 16% of their mean size.", "relaxed_work_of_separation_J_per_m2": {"with_guests": {"r2SCAN": 6.31, "PBEsol": 6.53, "RPBE": 5.49, "r2SCAN+rVV10": 6.95}, "clean": {"r2SCAN": 6.81, "PBEsol": 7.08, "RPBE": 5.96, "r2SCAN+rVV10": 7.48}}, "peak_traction_GPa": {"with_guests": {"r2SCAN": 40.7, "PBEsol": 40.3, "RPBE": 35.4, "r2SCAN+rVV10": 42.3}, "clean": {"r2SCAN": 42.9, "PBEsol": 42.2, "RPBE": 37.1, "r2SCAN+rVV10": 44.6}}, "cut": {"bonds_broken_in_the_cell": "16 Mo–Mo of 2.73 Å, 8 Mo–Mo of 3.15 Å", "outermost_atoms": "4 Mo on both faces", "gap_between_its_atomic_planes_ang": 1.58}, "perfect_crystal_r2SCAN": {"space_group": "Im-3m (229)", "conventional_cell_to_which_the_indices_refer": {"a_ang": 3.151}, "atoms": [{"element": "Mo", "neighbours_ang": "8 Mo at 2.729, 6 Mo at 3.151", "bader_charge_e": 0.0}]}, "guest_in_the_crystal_r2SCAN": {"distance_from_the_cut's_middle_ang": 0.79, "neighbours_ang": "8 Mo at 2.754, 2 Mo at 3.100, 4 Mo at 3.151", "bader_charge_e": 1.02, "expansion_along_the_normal_on_the_coarser_mesh_ang": -0.01, "that_on_the_finer_mesh_estimated_from_its_remaining_stress_ang": -0.04, "starts_on_the_coarser_mesh": [{"start": "one of the search's", "ended": "as the one given"}], "structure": {"cell_ang": [[6.303, 0.0, 0.0], [0.0, 6.303, 0.0], [0.0, 0.0, 15.748]], "atoms_ang": ["Mo 1.560 -1.560 0.800", "Mo 3.151 -3.151 2.312", "Mo 4.727 -4.727 3.936", "Mo 6.303 -6.303 5.501", "Mo 7.878 -7.878 7.086", "Mo 9.454 -9.454 8.674", "Mo 11.029 -11.029 10.237", "Mo 12.606 -12.606 11.812", "Mo 14.165 -14.165 13.373", "Mo 1.560 1.560 0.800", "Mo 3.151 0.000 2.366", "Mo 4.727 -1.576 3.936", "Mo 6.303 -3.151 5.513", "Mo 7.878 -4.727 7.086", "Mo 9.454 -6.303 8.659", "Mo 11.029 -7.879 10.237", "Mo 12.606 -9.454 11.807", "Mo 14.165 -11.046 13.373", "Mo 15.757 -12.606 14.960", "Mo 4.743 -1.560 0.800", "Mo 6.303 -3.151 2.366", "Mo 7.879 -4.727 3.936", "Mo 9.454 -6.303 5.513", "Mo 11.030 -7.878 7.086", "Mo 12.606 -9.454 8.659", "Mo 14.182 -11.029 10.237", "Mo 15.757 -12.606 11.807", "Mo 17.349 -14.165 13.373", "Mo 18.908 -15.757 14.960", "Mo 4.743 1.560 0.800", "Mo 6.303 0.000 2.360", "Mo 7.879 -1.576 3.936", "Mo 9.454 -3.151 5.499", "Mo 11.030 -4.727 7.086", "Mo 12.606 -6.303 8.672", "Mo 14.182 -7.879 10.237", "Mo 15.757 -9.454 11.860", "Mo 17.349 -11.046 13.373", "Mo 18.908 -12.606 14.960", "Al 15.757 -15.757 14.960"]}}, "guest_on_a_face_r2SCAN": {"face": "upper", "height_over_the_host's_outermost_atom_ang": 0.17, "neighbours_ang": "4 Mo at 2.720, 1 Mo at 3.099, 4 Mo at 3.156", "bader_charge_e": 0.42, "work_function_eV": {"upper_face": 3.79, "lower_face": 3.98}, "starts_on_the_coarser_mesh": [{"start": "one of the search's", "ended": "as the one given"}], "structure": {"cell_ang": [[6.303, 0.0, 0.0], [0.0, 6.303, 0.0], [0.0, 0.0, 26.7]], "atoms_ang": ["Mo 1.744 -1.403 6.365", "Mo 3.138 -3.165 7.795", "Mo 4.730 -4.726 9.407", "Mo 6.299 -6.308 10.966", "Mo 7.879 -7.879 12.553", "Mo 9.455 -9.455 14.128", "Mo 11.029 -11.029 15.725", "Mo 12.606 -12.606 17.235", "Mo 14.164 -14.159 18.899", "Mo 1.404 1.403 6.363", "Mo 3.159 0.007 7.797", "Mo 4.725 -1.579 9.408", "Mo 6.302 -3.154 10.961", "Mo 7.879 -4.727 12.553", "Mo 9.455 -6.303 14.128", "Mo 11.030 -7.879 15.725", "Mo 12.608 -9.453 17.248", "Mo 14.163 -11.049 18.903", "Mo 15.762 -12.600 20.250", "Mo 4.553 -1.750 6.367", "Mo 6.311 -3.144 7.797", "Mo 7.875 -4.731 9.407", "Mo 9.453 -6.305 10.961", "Mo 11.030 -7.879 12.553", "Mo 12.606 -9.455 14.128", "Mo 14.186 -11.026 15.726", "Mo 15.759 -12.604 17.248", "Mo 17.354 -14.161 18.900", "Mo 18.914 -15.753 20.250", "Mo 4.900 1.743 6.365", "Mo 6.294 -0.010 7.797", "Mo 7.880 -1.574 9.407", "Mo 9.452 -3.154 10.956", "Mo 11.030 -4.727 12.553", "Mo 12.606 -6.303 14.128", "Mo 14.183 -7.880 15.725", "Mo 15.759 -9.453 17.320", "Mo 17.356 -11.048 18.899", "Mo 18.907 -12.608 20.231", "Al 15.760 -15.755 20.419"]}}, "clean_slab_r2SCAN": {"work_function_eV": 3.97, "largest_move_from_the_crystal's_sites_ang": 0.27, "gain_over_the_plane's_own_cell_by_reconstructing_J_per_m2": 0.15}, "rigid_opening_with_guests_r2SCAN": {"columns": ["opening_ang", "energy_J_per_m2", "traction_GPa", "largest_moment_muB"], "rows": ["0 | 0.0 | 0.61 | –", "0.25 | 0.439 | 29.5 | –", "0.45 | 1.14 | 38.8 | –", "0.65 | 1.943 | 40.7 | –", "0.9 | 2.932 | 37.6 | –", "1.4 | 4.51 | 25.7 | –", "2.2 | 5.924 | 11.4 | 0.57", "apart | 6.96 | – | 0.95"]}, "rigid_opening_clean_r2SCAN": {"columns": ["opening_ang", "energy_J_per_m2", "traction_GPa", "largest_moment_muB"], "rows": ["0 | 0.0 | -0.46 | –", "0.25 | 0.418 | 31.0 | –", "0.45 | 1.153 | 40.9 | –", "0.65 | 2.0 | 42.9 | –", "0.9 | 3.052 | 40.6 | –", "1.4 | 4.792 | 29.3 | –", "2.2 | 6.391 | 12.4 | 0.62", "apart | 7.573 | – | 0.74"]}, "notes_on_the_results": {"doubts": ["From either of two starts, a single point for PBEsol's value kept under half the moments of the state that it repeats, so it may be another magnetic state's.", "From either of two starts, a single point for RPBE's value kept under half the moments of the state that it repeats, so it may be another magnetic state's.", "r²SCAN gave the host's atoms at the faces moments of up to 0.95 μB, though the crystal isn't a magnet. It tends to overstate metals' magnetism."]}, "run_times": ["r²SCAN relaxation of the crystal, in VASP (1 atoms): 178 s on 16 vCPUs (AMD EPYC).", "a search of cuts and their faces on the learned potential PET-MAD (10 atoms): 68 s on 16 vCPUs (Intel Xeon).", "r²SCAN relaxation of a slab, in VASP (10 atoms): 504 s on 16 vCPUs (AMD EPYC).", "r²SCAN trial of moments, in VASP (10 atoms): 2,384 s on 16 vCPUs (AMD EPYC).", "r²SCAN relaxation of a slab, from a shake, in VASP (10 atoms): 1,091 s on 16 vCPUs (AMD EPYC).", "a search of faces in a wider cell on the learned potential PET-MAD (40 atoms): 252 s on 16 vCPUs (Intel Xeon).", "r²SCAN relaxation of a slab, in VASP, 3 runs (40 atoms): 1,081 to 5,617 s each on 32 vCPUs (AMD EPYC, Intel Xeon).", "r²SCAN trial of moments, in VASP (40 atoms): 6,161 s on 32 vCPUs (AMD EPYC).", "r²SCAN relaxation of a slab, from a shake, in VASP (40 atoms): 6,433 s on 32 vCPUs (AMD EPYC).", "a search of a guest's sites on the learned potential PET-MAD (40 atoms): 105 s on 16 vCPUs (AMD EPYC).", "r²SCAN single point of the closed cell, in VASP, 3 runs (40 atoms): 1,000 to 1,833 s each on 32 vCPUs (AMD EPYC).", "r²SCAN single point of a slab, in VASP, 4 runs (40 atoms): 3,921 to 5,959 s each on 32 vCPUs (AMD EPYC, Intel Xeon).", "r²SCAN single point of a partly opened cut, in VASP, 12 runs (40 atoms): 1,229 to 9,612 s each on 32 vCPUs (AMD EPYC, Intel Xeon).", "PBEsol relaxation of the crystal, in VASP (1 atoms): 78 s on 16 vCPUs (AMD EPYC).", "PBEsol single point of the closed cell, in VASP, 2 runs (40 atoms): 855 to 874 s each on 32 vCPUs (AMD EPYC, Intel Xeon).", "PBEsol single point of a slab, in VASP, 6 runs (40 atoms): 1,799 to 6,122 s each on 32 vCPUs (AMD EPYC, Intel Xeon).", "PBEsol single point of a partly opened cut, in VASP, 2 runs (40 atoms): 907 to 1,280 s each on 32 vCPUs (AMD EPYC, Intel Xeon).", "RPBE relaxation of the crystal, in VASP (1 atoms): 36 s on 16 vCPUs (AMD EPYC).", "RPBE single point of the closed cell, in VASP, 2 runs (40 atoms): 942 to 1,534 s each on 32 vCPUs (Intel Xeon).", "RPBE single point of a slab, in VASP, 6 runs (40 atoms): 1,734 to 7,103 s each on 32 vCPUs (AMD EPYC, Intel Xeon).", "RPBE single point of a partly opened cut, in VASP, 2 runs (40 atoms): 815 to 847 s each on 32 vCPUs (AMD EPYC).", "r²SCAN+rVV10 single point of the closed cell, in VASP, 2 runs (40 atoms): 1,224 to 1,361 s each on 32 vCPUs (AMD EPYC).", "r²SCAN+rVV10 single point of a slab, in VASP, 4 runs (40 atoms): 1,966 to 7,307 s each on 32 vCPUs (AMD EPYC, Intel Xeon).", "r²SCAN+rVV10 single point of a partly opened cut, in VASP, 2 runs (40 atoms): 1,623 to 1,765 s each on 32 vCPUs (AMD EPYC).", "r²SCAN relaxation of the crystal with its guest, in VASP (40 atoms): 3,426 s on 32 vCPUs (Intel Xeon)."]}